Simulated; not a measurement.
{"formula": "Ta3WMo8", "space_group": "Immm", "property": "orbital make-up of the electronic states", "method": {"name": "r²SCAN, with Löwdin's projections of the states", "program": "our DFT code", "known_error": "In our tests on 61 crystals, our DFT code and VASP agreed within 0.05 eV on a centre and 1 point on a share nine times in ten, but another choice of orbitals often changes a share by 10 to 60% of itself, and typically moves a centre by 0.1 eV, or by 0.3 for an early metal's d and 0.7 for a metal's p."}, "notes": ["Our DFT code projects the states on free atoms' orbitals, made orthogonal by Löwdin's method, and our own script averages over energy, so counts and shares are approximate.", "A shell's centre is the mean energy of the middle 80% of its filled states, over all its element's atoms, and its marks are the means around their 10% and 90% points. Its count includes its share of the bonds, so a formally empty shell has one too.", "Energies are from the Fermi level, and states are counted down to −17 eV. A shell may have gaps between its marks, so its centre is a mean and needn't be a level. Weight in a distant band can pull a mark far out, and the centre too.", "Densities of states are of both spins, and are converged to about 5%, except beside narrow peaks and in dips. Those at the Fermi level are averaged over about 0.1 eV, so beside a steep edge they take in its tail.", "The rest of the states lies in shells that aren't named, such as most elements' outer s, or in no orbital, as between the atoms. Most metals' empty p shells aren't projected on, so their neighbours' counts and shares take in part of that weight.", "These states are calculated without spin–orbit coupling, which would split Ta 5d and W 5d."], "values": {"filled_shells": {"Ta 5d": {"electrons_per_atom": 3.9, "centre_eV": -2.53, "lower_mark_eV": -4.5, "upper_mark_eV": -0.9}, "W 5d": {"electrons_per_atom": 4.8, "centre_eV": -2.81, "lower_mark_eV": -4.6, "upper_mark_eV": -1.0}, "Mo 4d": {"electrons_per_atom": 5.2, "centre_eV": -2.61, "lower_mark_eV": -4.5, "upper_mark_eV": -1.0}}, "states_at_the_fermi_level_per_eV_per_atom": 0.44, "mean_states_per_eV_per_atom_in_ranges_from_the_fermi_level": {"−1.5 to 0 eV": 0.89, "−0.3 to 0 eV": 0.41, "0 to 0.3 eV": 0.44, "0 to 1.5 eV": 0.64}, "shares_at_the_fermi_level_percent": {"Mo 4d": 54, "Ta 5d": 20, "W 5d": 7, "the rest": 19}, "states_at_the_fermi_level_per_eV_per_atom_of_its_element": {"Ta 5d": 0.35, "W 5d": 0.36, "Mo 4d": 0.35}}, "structure": {"cell": {"a": 4.498, "b": 9.01, "c": 9.57}, "sites": [["Ta", "2a", 0, 0, 0], ["Ta", "4h", 0, 0.2501, 0.5], ["W", "2d", 0.5, 0, 0.5], ["Mo", "4i", 0, 0, 0.332], ["Mo", "4j", 0.5, 0, 0.1708], ["Mo", "8l", 0, 0.2519, 0.1696]], "relaxed_in": "r²SCAN", "starting_structure": "a guess, made by putting other elements into another crystal's structure, and relaxing or resizing it with learned potentials"}, "ground_state": {"method": "r²SCAN", "program": "our DFT code", "energy_above_hull_meV_per_atom": 0, "magnetic_order": "none"}, "notes_on_the_results": {"notes": ["Within 1.5 eV of the Fermi level the density of states, per eV and atom and averaged over about 0.1 eV, is highest (1.65) at −1.35 eV. Within 1.5 eV of the Fermi level it is lowest (0.40) at −0.35 eV."]}, "run_times": {"this_property": ["Our DFT code, r²SCAN single point with density of states (12 atoms, 9×9×9 k-mesh, 16×16×16 k-mesh for the density of states): 72 s on 16 vCPUs (AMD EPYC)."]}}